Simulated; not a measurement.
{"formula": "BaAsF5", "space_group": "P-1", "property": "elastic stiffness", "method": {"name": "r²SCAN, from the stresses under strains of about 1% with the atoms relaxed, at 0 K", "program": "dft", "known_error": "In our tests of r²SCAN on semiconductors and insulators without moments, the bulk modulus was typically 6% from the measured one (167 crystals), and the shear modulus 4%, mostly too high (57)."}, "notes": ["The constants are the independent ones, in Voigt's notation, with x along a and y in the plane of a and b.", "The first three moduli are a polycrystal's, as Hill's means of Reuss's and Voigt's bounds, and they give the sound speeds and the Debye temperature. The hydrostatic bulk modulus is a single crystal's, in the limit of zero pressure. The minimum conductivity is Cahill's estimate of what vibrations alone would carry in the same solid fully disordered, at high temperature, and isn't the crystal's.", "An elastically stable crystal can still have unstable vibrations.", "The remaining notes are on the crystal's structure and ground state.", "The gap of a halide in r²SCAN is typically 25 to 35% too narrow, by our tests."], "values": {"bulk_modulus_GPa": 33.3, "shear_modulus_GPa": 16.2, "young_modulus_GPa": 41.8, "poisson_ratio": 0.29, "elastically_stable": true, "elastic_constants_GPa": {"C11": 70.0, "C12": 26.7, "C13": 24.8, "C22": 44.9, "C23": 18.7, "C33": 57.5, "C44": 15.9, "C55": 16.3, "C66": 20.5, "C14": 0.9, "C15": -5.6, "C16": 0.3, "C24": 2.4, "C25": 3.3, "C26": -3.8, "C34": 4.7, "C35": -5.8, "C36": -2.8, "C45": 2.6, "C46": 1.6, "C56": 3.4}, "density_g_per_cm3": 4.58, "hydrostatic_bulk_modulus_GPa": 31.9, "bulk_modulus_bounds_GPa": [31.9, 34.8], "shear_modulus_bounds_GPa": [15.1, 17.4], "universal_anisotropy_index": 0.85, "bulk_over_shear_modulus": 2.06, "young_moduli_along_x_y_z_GPa": [47.3, 29.4, 43.0], "linear_compressibilities_along_x_y_z_per_TPa": [4.71, 15.2, 11.5], "longitudinal_sound_speed_km_per_s": 3.46, "transverse_sound_speed_km_per_s": 1.88, "mean_sound_speed_km_per_s": 2.1, "debye_temperature_K": 248, "minimum_lattice_thermal_conductivity_W_per_m_K": 0.64}, "structure": {"cell": {"a": 4.587, "b": 6.044, "c": 8.267, "alpha": 91.64, "beta": 103.64, "gamma": 90.13}, "sites": [["Ba", "2i", 0.1918, 0.2631, 0.3563], ["As", "2i", 0.323, 0.2186, 0.8441], ["F", "2i", 0.0596, 0.7401, 0.2565], ["F", "2i", 0.221, 0.956, 0.912], ["F", "2i", 0.2481, 0.3443, 0.0348], ["F", "2i", 0.3043, 0.5229, 0.6239], ["F", "2i", 0.3115, 0.0141, 0.6251]], "relaxed_in": "r²SCAN", "starting_structure": "a guess, made by putting other elements into another crystal's structure, and relaxing or resizing it with learned potentials"}, "ground_state": {"method": "r²SCAN", "program": "dft", "energy_above_hull_meV_per_atom": 0, "magnetic_order": "none"}, "run_times": {"this_property": ["r²SCAN relaxation in a fixed cell for the elastic constants, 13 runs (14 atoms, 90 k-points): from 11 s to 39 s (both of those: 7 steps) on 16 vCPUs, summing to 3.6 min."]}}